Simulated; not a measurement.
{"property": "how strain changes a point defect's energies", "host": "polar Hf0.5Zr0.5O2 with its cations ordered", "formula": "HfZrO4", "defect": "Ga on a site of Hf paired with Ti on a site of Hf", "symbol": "Ga_Hf–Ti_Hf", "method": "Plane-wave PAW DFT, in a supercell of 144 sites with one k-point away from Γ, Gaussian smearing of 0.01 eV and no symmetry, at 0 K and without vibrations, dispersion or spin–orbit coupling. Each charge starts from its own lowest site, structure and spin, which a search of many sites, rebonded shapes and random moves had found in r²SCAN and HSE06, without strain and with an older build. HSE06 relaxed the atoms to 0.005 eV/Å without strain, and to 0.01 at each strain of the series. DD-r²SCAN and r²SCAN each moved the atoms again, without strain. Each method has its own lattice and elastic constants, and its cutoff's middle is 510 eV in HSE06, 570 eV in DD-r²SCAN and 570 eV in r²SCAN. DD-r²SCAN is a dielectric-dependent global hybrid on r²SCAN, whose 20.5% of exact exchange is the inverse of r²SCAN's optical permittivity. Each relaxed cell was searched for lower electronic states, with an open shell's net spin held. A strained one starts from the unstrained structure and magnetic order, so another form may come lower under strain. Dipoles come from the stress less the perfect supercell's, averaged over the defect's own symmetry. Charged formation energies have Kumagai and Oba's correction, with r²SCAN's static permittivity and its slope in the strain. Their dipoles take the band edge's own slope, in place of the program's estimated offset.", "known_error": "Against measurements, and as a share of their mean size, HSE06 missed the volumes of 12 dopants in Si, Ge, GaAs and diamond by 20% on average, the pressure shifts of 16 levels in Si, Ge, GaAs and InP by 19%, and the traceless dipoles of 6 defects in Si and diamond by 26%, with every clear sign right. Most of those levels' shifts are largely the band's own. No other host was checked, and so no oxide or nitride.", "definitions": "Strain and stress are positive in tension. The conventional cell's a lies along x and its b in the plane of x and y, and tensors are listed as xx, yy, zz, yz, xz and xy. The elastic dipole is minus the formation energy's slope in the strain, with the atoms' chemical potentials fixed. The relaxation volume is that energy's slope in the pressure, where 1 Å³ is 6.24 meV/GPa. It's the crystal's change of volume at a fixed number of sites. An atom's listed neighbours are only its nearest, and may leave out bonds that are over about a tenth longer. A charged defect's values depend on where its electrons go, and have the Fermi level tied to the valence band's top unless they name the conduction band. Where a strain splits either edge, dipoles and slopes take its mean, while the series takes the highest valence state and the lowest conduction one. Under biaxial strain the crystal is a film on the named plane with a free face, and under uniaxial stress a bar along the named direction with free sides, both by linear elasticity. The values hold only for the printed form and its copies under the host's symmetry. Any form on an unlike site or along an unlike bond wasn't strained, though it can lie close in energy and have slopes of the other sign.", "notes": ["At the charge -2: In the search this pair lay above its separated parts at every Fermi level, so it isn't bound, and would last only while they can't move.", "At the charge -3: In the search this pair lay above its separated parts at every Fermi level, so it isn't bound, and would last only while they can't move.", "By the search it can also take the charge -4, 0, +1 and +2, at which it wasn't strained.", "All the methods share a supercell and k-point that needn't have the host's symmetry. Where an unpaired electron has nearly equal orbitals to choose from, that can pick one or turn the dipole."], "host_crystal": {"space_group": "Pc", "a_b_c_Å": {"HSE06": [5.256, 5.046, 5.072], "DD-r²SCAN": [5.242, 5.034, 5.059], "r²SCAN": [5.265, 5.051, 5.078]}, "β_in_HSE06_degrees": 90.2, "volume_per_atom_Å3": {"HSE06": 11.21, "DD-r²SCAN": 11.13, "r²SCAN": 11.25}, "bulk_modulus_GPa": {"HSE06": 215, "DD-r²SCAN": 227, "r²SCAN": 214}, "elastic_constants_in_HSE06_GPa": {"C11": 370, "C12": 141, "C13": 105, "C22": 415, "C23": 132, "C25": 3, "C33": 406, "C35": 3, "C44": 95, "C46": -2, "C55": 88, "C66": 130}, "band_gap_eV": {"HSE06": 5.63, "DD-r²SCAN": 6.36, "r²SCAN": 4.47}, "gap_under_pressure_meV_per_GPa": {"HSE06": 10.9, "DD-r²SCAN": 13.5, "r²SCAN": 13.0}, "dipole_to_add_per_unit_charge_for_the_conduction_band_in_HSE06_eV": [-0.3, 3.6, 4.3, 0.0, 0.6, 0.0]}, "states": [{"charge": -1, "net_spin_μB": 0, "structure_in_HSE06": {"point_group_within_0.1_Å": "1", "in_words": "One Ga has 4 O at 1.90 to 1.98 Å, and lies 0.17 Å from a site of Hf, which in the perfect crystal has 7 neighbours at a mean 2.15 Å. One Ti has 1 O at 1.77 Å, 4 O at 1.95 to 2.05 Å and 1 O at 2.25 Å, and lies on a site of Hf, which in the perfect crystal has 7 neighbours at a mean 2.15 Å. The host's other largest moves are O by 0.33 Å and O by 0.33 Å.", "nearest_atoms_Å": ["Ga -1.38 -1.26 0.04", "Ti 1.38 1.26 -0.04", "O 0.51 -0.04 -0.87", "O -2.22 0.21 -0.81", "O -0.80 -0.39 1.68", "O 1.82 0.33 1.62", "O -2.67 -2.32 1.07", "O -0.43 -2.45 -1.24", "O 3.06 0.35 -0.78", "O 0.00 2.29 1.08", "O 2.26 2.62 -1.30", "O 2.58 2.70 1.20"]}, "Bader_charges_and_volumes_in_HSE06": "Ga +2.03 e and 7.7 Å³; Ti +2.41 e and 7.1 Å³; the perfect host's Hf +2.78 e and 9.7 Å³; the perfect host's O -1.38 e and 11.9 Å³; the perfect host's Zr +2.74 e and 9.8 Å³", "elastic_dipole_eV": {"HSE06": [1.0, -4.2, -4.6, -1.3, 4.3, 2.4], "DD-r²SCAN": [-0.8, -5.1, -5.2, -0.8, 4.0, 2.7], "r²SCAN": [-0.7, -4.5, -4.7, -0.4, 3.7, 2.5]}, "relaxation_volume_Å3": {"HSE06": -1.8, "DD-r²SCAN": -2.6, "r²SCAN": -2.4}, "relaxation_volume_with_the_Fermi_level_at_the_conduction_band_Å3": {"HSE06": -3.6, "DD-r²SCAN": -4.8, "r²SCAN": -4.5}, "slopes_of_the_formation_energy": {"meV_per_%_of_biaxial_strain": {"(0 0 1)": {"HSE06": 6, "DD-r²SCAN": 29, "r²SCAN": 24}}, "meV_per_%_of_strain_under_uniaxial_stress": {"[1 0 0]": {"HSE06": -30, "DD-r²SCAN": -17, "r²SCAN": -16}}}}, {"charge": -2, "net_spin_μB": 1, "structure_in_HSE06": {"point_group_within_0.04_Å": "1", "in_words": "One Ti has 6 O at 1.99 to 2.22 Å, and lies 0.17 Å from a site of Hf, which in the perfect crystal has 7 neighbours at a mean 2.15 Å. One Ga has 5 O at 1.92 to 2.09 Å and 1 O at 2.25 Å, and lies 0.19 Å from a site of Hf, which in the perfect crystal has 7 neighbours at a mean 2.15 Å. The host's other largest moves are O by 0.30 Å. The largest moments, in μB, are 0.88 on Ti.", "nearest_atoms_Å": ["Ga 1.31 -1.24 0.01", "Ti -1.31 1.24 -0.01", "O 0.32 0.14 -0.87", "O 1.75 -0.35 1.71", "O -0.89 0.36 1.72", "O -0.09 -2.31 1.03", "O -2.33 -0.33 -0.83", "O 2.96 -0.31 -0.82", "O 2.17 -2.63 -1.30", "O -0.38 2.60 -1.32", "O -2.79 2.30 1.14", "O -0.14 2.70 1.20", "O 2.52 -2.72 1.20", "O -0.54 -2.55 -1.52"]}, "Bader_charges_and_volumes_in_HSE06": "Ti +2.10 e and 8.4 Å³; Ga +2.03 e and 7.5 Å³", "elastic_dipole_eV": {"HSE06": [-0.3, 1.4, 1.2, 2.1, 3.0, 0.0], "DD-r²SCAN": [-1.4, 1.0, 1.2, 2.4, 2.8, 0.2], "r²SCAN": [-0.9, 1.5, 1.3, 2.2, 2.6, 0.1]}, "relaxation_volume_Å3": {"HSE06": 0.5, "DD-r²SCAN": 0.1, "r²SCAN": 0.4}, "relaxation_volume_with_the_Fermi_level_at_the_conduction_band_Å3": {"HSE06": -3.0, "DD-r²SCAN": -4.2, "r²SCAN": -3.8}, "slopes_of_the_formation_energy": {"meV_per_%_of_biaxial_strain": {"(0 0 1)": {"HSE06": -3, "DD-r²SCAN": 11, "r²SCAN": 2}}, "meV_per_%_of_strain_under_uniaxial_stress": {"[1 0 0]": {"HSE06": 9, "DD-r²SCAN": 19, "r²SCAN": 15}}}}, {"charge": -3, "net_spin_μB": 2, "structure_in_HSE06": {"point_group_within_0.04_Å": "1", "in_words": "One Ti has 6 O at 2.13 to 2.27 Å and 1 O at 2.48 Å, and lies on a site of Hf, which in the perfect crystal has 7 neighbours at a mean 2.15 Å. One Ga has 6 O at 1.90 to 2.23 Å, and lies 0.19 Å from a site of Hf, which in the perfect crystal has 7 neighbours at a mean 2.15 Å. The host's other largest moves are O by 0.34 Å. The largest moments, in μB, are 1.58 on Ti.", "nearest_atoms_Å": ["Ga 1.33 -1.28 0.02", "Ti -1.33 1.27 -0.02", "O 0.35 0.04 -0.93", "O 1.77 -0.37 1.71", "O -0.08 -2.34 1.03", "O 3.00 -0.35 -0.80", "O 2.18 -2.66 -1.30", "O -2.35 -0.41 -0.83", "O -0.85 0.33 1.84", "O -2.85 2.31 1.18", "O -0.27 2.70 -1.35", "O 2.52 -2.75 1.21", "O -0.14 2.74 1.24", "O -3.04 2.38 -1.42", "O -0.54 -2.60 -1.52"]}, "Bader_charges_and_volumes_in_HSE06": "Ti +1.67 e and 10.2 Å³; Ga +2.03 e and 7.5 Å³", "elastic_dipole_eV": {"HSE06": [2.4, 10.0, 8.6, 2.8, 2.0, 0.2], "DD-r²SCAN": [2.5, 10.5, 9.4, 3.1, 2.0, 0.3], "r²SCAN": [1.4, 9.2, 8.1, 2.6, 1.8, 0.1]}, "relaxation_volume_Å3": {"HSE06": 4.9, "DD-r²SCAN": 5.1, "r²SCAN": 4.4}, "relaxation_volume_with_the_Fermi_level_at_the_conduction_band_Å3": {"HSE06": -0.3, "DD-r²SCAN": -1.4, "r²SCAN": -1.8}, "slopes_of_the_formation_energy": {"meV_per_%_of_biaxial_strain": {"(0 0 1)": {"HSE06": -74, "DD-r²SCAN": -74, "r²SCAN": -57}}, "meV_per_%_of_strain_under_uniaxial_stress": {"[1 0 0]": {"HSE06": 18, "DD-r²SCAN": 23, "r²SCAN": 28}}}}], "levels": [{"transition": "(-1/-2)", "notes": ["These charges' lowest forms are different centres, on unlike sites, along unlike axes or with their parts exchanged. So this level and its shifts hold only if the defect can move from one to the other."], "above_the_valence_band_eV": {"HSE06": 3.98, "DD-r²SCAN": 4.28, "r²SCAN": 3.52}, "growth_of_its_distance_from_the_valence_band_meV_per_GPa": {"HSE06": 14, "DD-r²SCAN": 17, "r²SCAN": 18}, "growth_of_its_distance_from_the_conduction_band_meV_per_GPa": {"HSE06": -3, "DD-r²SCAN": -3, "r²SCAN": -5}}, {"transition": "(-2/-3)", "above_the_valence_band_eV": {"HSE06": 5.22, "DD-r²SCAN": 5.55, "r²SCAN": 4.32}, "growth_of_its_distance_from_the_valence_band_meV_per_GPa": {"HSE06": 28, "DD-r²SCAN": 31, "r²SCAN": 25}, "growth_of_its_distance_from_the_conduction_band_meV_per_GPa": {"HSE06": -17, "DD-r²SCAN": -18, "r²SCAN": -12}}], "agreement_of_the_methods": "Each of the defect's volumes and slopes has 3 methods. Of the 15 that aren't close to zero, they differ on the sign of 1 (the biaxial slope for the charge -2 on (0 0 1)), and their range is a median 29% of the largest size. They agree on the order of the charges' volumes.", "series_in_HSE06": {"hydrostatic_pressure": {"volume_change_%": [-1.5, 0.0, 1.5], "pressure_GPa": [3.38, 0.0, -3.06], "band_gap_eV": [5.668, 5.627, 5.598], "charge_-1": {"change_in_formation_energy_meV": [-61, 0, 21], "mean_distance_from_Ga_to_its_4_nearest_O_Å": [1.955, 1.946, 1.941], "mean_distance_from_Ti_to_its_2_nearest_O_Å": [1.877, 1.859, 1.852]}, "charge_-2": {"change_in_formation_energy_meV": [-2, 0, -19], "mean_distance_from_Ti_to_its_5_nearest_O_Å": [2.084, 2.087, 2.09], "mean_distance_from_Ga_to_its_5_nearest_O_Å": [2.015, 2.016, 2.017]}, "charge_-3": {"change_in_formation_energy_meV": [95, 0, -99], "mean_distance_from_Ti_to_its_6_nearest_O_Å": [2.194, 2.206, 2.217], "mean_distance_from_Ga_to_its_5_nearest_O_Å": [2.013, 2.015, 2.016]}, "(-1/-2)_between_different_centres_above_the_valence_band_eV": [4.036, 3.977, 3.937], "(-2/-3)_above_the_valence_band_eV": [5.314, 5.217, 5.137]}, "biaxial_strain_on_(0 0 1)": {"strain_%": [-2.0, -1.0, 0.0, 1.0, 2.0], "stress_GPa": [-10.21, -4.89, 0.0, 4.36, 8.01], "volume_change_per_unit_strain": 1.42, "band_gap_eV": [5.648, 5.638, 5.627, 5.625, 5.643], "rise_of_the_valence_top_beyond_its_mean_slope_meV": [0, -1, 0, -4, -19], "charge_-1": {"change_in_formation_energy_meV": [-198, -55, 0, -32, -141], "mean_distance_from_Ga_to_its_4_nearest_O_Å": [1.991, 1.97, 1.946, 1.933, 1.921], "mean_distance_from_Ti_to_its_2_nearest_O_Å": [1.912, 1.887, 1.859, 1.849, 1.848]}, "charge_-2": {"change_in_formation_energy_meV": [-134, -28, 0, -31, -114], "mean_distance_from_Ti_to_its_5_nearest_O_Å": [2.082, 2.085, 2.087, 2.088, 2.086], "mean_distance_from_Ga_to_its_5_nearest_O_Å": [2.065, 2.023, 2.016, 2.012, 2.01]}, "charge_-3": {"change_in_formation_energy_meV": [39, 50, 0, -89, -199], "mean_distance_from_Ti_to_its_6_nearest_O_Å": [2.183, 2.195, 2.206, 2.216, 2.223], "mean_distance_from_Ga_to_its_5_nearest_O_Å": [2.027, 2.019, 2.015, 2.012, 2.009]}, "(-1/-2)_between_different_centres_above_the_valence_band_eV": [4.041, 4.004, 3.977, 3.978, 4.004], "(-2/-3)_above_the_valence_band_eV": [5.39, 5.295, 5.217, 5.159, 5.132]}, "uniaxial_stress_along_[1 0 0]": {"strain_%": [-1.0, 0.0, 1.0], "stress_GPa": [-3.24, 0.0, 2.98], "volume_change_per_unit_strain": 0.55, "band_gap_eV": [5.607, 5.627, 5.648], "charge_-1": {"change_in_formation_energy_meV": [13, 0, -45], "mean_distance_from_Ga_to_its_4_nearest_O_Å": [1.954, 1.946, 1.938], "mean_distance_from_Ti_to_its_2_nearest_O_Å": [1.871, 1.859, 1.852]}, "charge_-2": {"change_in_formation_energy_meV": [-22, 0, -4], "mean_distance_from_Ti_to_its_5_nearest_O_Å": [2.089, 2.087, 2.085], "mean_distance_from_Ga_to_its_5_nearest_O_Å": [2.019, 2.016, 2.013]}, "charge_-3": {"change_in_formation_energy_meV": [-29, 0, 7], "mean_distance_from_Ti_to_its_6_nearest_O_Å": [2.204, 2.206, 2.207], "mean_distance_from_Ga_to_its_5_nearest_O_Å": [2.016, 2.015, 2.012]}, "(-1/-2)_between_different_centres_above_the_valence_band_eV": [3.942, 3.977, 4.018], "(-2/-3)_above_the_valence_band_eV": [5.211, 5.217, 5.229]}}, "run_times": ["HSE06 relaxation and search for lower states of the perfect supercell, in the DFT code (144 atoms): 38 s on one H100.", "HSE06 relaxation and search for lower states, in the DFT code, 3 runs (144 atoms): 40 to 79 s each on one H100.", "HSE06 relaxations and searches for lower states under strain of the perfect supercell, in the DFT code, 2 runs (144 atoms): 71 to 140 s each on one H200.", "HSE06 relaxations and searches for lower states under strain of the perfect supercell, in the DFT code (144 atoms): 72 s on one H100.", "HSE06 relaxations and searches for lower states under strain, in the DFT code, 3 runs (144 atoms): 263 to 406 s each on one H100.", "DD-r²SCAN relaxation and search for lower states of the perfect supercell, in the DFT code (144 atoms): 51 s on one H100.", "DD-r²SCAN relaxation and search for lower states, in the DFT code, 3 runs (144 atoms): 50 to 85 s each on one H100.", "r²SCAN relaxation and search for lower states of the perfect supercell, in the DFT code (144 atoms): 185 s on 8 vCPUs (AMD EPYC).", "r²SCAN relaxation and search for lower states, in the DFT code, 3 runs (144 atoms): 422 to 540 s each on 8 vCPUs (AMD EPYC 9755)."]}